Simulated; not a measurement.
{"series": "Thermal ALD on Ni(111) with HCOOH", "what_changes": "the metal's precursor", "about": "These values are gathered from the members' own records, and the series may have further members that aren't given here. A pair of members is compared in the methods that have both. The methods disagree on it if two put it in opposite orders, each by more than any stated margin, and it's otherwise too close to tell if one is within that margin. Signs are counted likewise. A percentage is null where the mean size is within the margin. Agreement between methods doesn't show that they're right.", "quantities": [{"quantity": "the lowest temperature at which the film grows, limited or not, in K", "methods_and_checks": ["Our own mean-field simulations of thermal ALD on one face of the film, every 25 °C from 50 to 650 °C, with rate constants from plane-wave DFT: rev-vdW-DF2's structures and vibrations, and each functional's single points. Doses are 10 Pa of the precursor for 2 s and 100 Pa of each co-reactant for 10 s. optB88-vdW is close kin to rev-vdW-DF2, and RPBE has no dispersion, which can give a molecule a false barrier to landing. The model has only the film's own surface and buries free carbon only where a quantity says so, so it can miss the decomposition that ends a real window. It assumes that by-products never return, so that an uphill cycle can run, that a dose of Si or B limits itself, and that just one layer of a compound film can react in a cycle, and mixes freely. It also assumes that H and a co-reactant's own species don't crowd the precursor's, though in DFT's layers they do. Many windows rest on that, so a note gives rev-vdW-DF2's value with shared crowding where it differs. Each cycle has its own list of steps, whose choice can change a carbon-bearing precursor's growth hundreds of times, and decide whether there is any. A full layer can jam, since a step's products need their whole size in it, which can give a false lack of growth. Growth can be very sensitive to those sizes: making one residue 7% smaller cut one cycle's a hundredfold, and giving fragments that differ only in H their own sizes, in place of one, moved some onsets by over 200 K, in several functionals alike. Growth counts as the film's where it's near its composition, the precursor doesn't go on depositing with its residues, and no one foreign solid stays favoured, with over one atom a nm² of its foreign elements on the face, through all the doses (in unlimited growth, the precursor's) of the last cycle, or of most of the last ones where they swing. One usually is after some dose, so a real film may be impure. Growth doesn't count as self-limited where a longer dose of the precursor, or of a co-reactant with Al or Zn, was found to raise the deposit steeply, to several layers. All four functionals put every checked deposition from a halide, a carbonyl or RuO4 too far uphill, by about half of its enthalpy's mean size, so a lack of growth, or etching, may be false even where they agree. This model missed our pass mark against published processes (70% of each outcome right, and temperatures within 50 K, better than guessing their median and 75% in order). So did an earlier version, whose cases guided its changes. It ran at its own doses, on flat faces, and is fitted to no case, but wasn't built blind to any. Growth counted, self-limited or not, at any temperature that the paper tried, unless one foreign solid stayed favoured. The figures are rev-vdW-DF2's. Its new cases are too few for a pass. Of 6 processes that grew the metal, it grew it in 3, but all of those are just old cases with one more dose. In 6 that grew an oxide or a nitride, it grew no metal, but nothing else either. For 7 precursors, its temperatures of decomposition were a mean 219 K from the published ones (42% of the absolute temperature; +162 K with its sign), or 120 K (23%; +40 K) if their carbon can become graphite, against 85 K for guessing their median. Many of the published ones are only upper bounds, and one is disputed. On the old cases, which are no test of the changes, it grew the metal in 19 of the 24 that did (RPBE in 4, and rev-vdW-DF2 in 2 if every adsorbate crowds every other), and wrongly in 3 of the 11 that didn't. It was off by 78 K (16%; +58 K) in 18 lowest reported temperatures of growth, against 47 K for guessing, and by 267 K (50%; +255 K) in 8 of decomposition, or 126 K (24%; +37 K) with graphite, against 86 K. Temperatures outside 50 to 650 °C count as those ends, and without graphite 9 of the 15 precursors didn't decompose below 650 °C. Most of the processes that grew the metal burn the ligands of Ru, Rh or Ir, and none confirms the model's growth from a chloride, or of a silicide or an aluminide. The model also missed our pass mark on published processes for Co, Cu, Ni, Pt, W and four nitrides, with no silicide or aluminide among them. They were listed beforehand, but the model was then changed after runs on closely related cycles, and a few weren't calculated. In rev-vdW-DF2 it grew the metal in 13 of 15 that did (7 if every adsorbate crowds every other, and 4 in RPBE), though two of those were only a Cu precursor's own decomposition. The count stayed at 13 until more of nitrogen's steps were added, which made it 14, but that came after these results had been seen, so the gain is no test. It grew the metal in just 2 of 12 more that had been set aside as poorer tests. It grew a conducting nitride in 2 of 10 that did, and only from 450 °C. Of 28 that gave an oxide, another nitride or nothing, it wrongly grew the conductor in 11 (4 with that crowding), and nothing in 14. With O₂ or O₃ as the only co-reactant, all 12 processes of Co, Cu, Ni and W really gave oxides, but it gave the metal in 7. It was off by a mean 122 K (23% of the absolute temperature; +89 K with its sign) in 11 lowest reported temperatures of growth, most of all on the nitrides, against 79 K for guessing their median. In 11 temperatures of decomposition, many only bounds and none on Cu or Ni, it was off by 264 K (51%; +264 K), or 135 K (26%; +84 K) with graphite, against 66 K. Those figures count as 650 °C the 2 that didn't grow below that, and the 7 that didn't decompose (1 with graphite)."], "members": [{"member": "Ni(CH2CHCH2)2", "note": "None up to 923 K in rev-vdW-DF2, r²SCAN+rVV10 and optB88-vdW. The cycles already deposit from 498 K in rev-vdW-DF2 (solid C), 498 K in r²SCAN+rVV10 (solid C) and 448 K in optB88-vdW (solid C), and only the favouring of that solid keeps this from counting. How much of it would form wasn't calculated. With no Hubbard U, rev-vdW-DF2 forms NiO from its elements with a static energy of -1.50 eV, 40% less in size than r²SCAN+rVV10's -2.51, so it may miss an oxide. The precursor's carbon has no sink in the model's main runs, so any that stays shuts the face, and limits the growth by assumption. A lack of deposition by the precursor alone, or a window's upper end, is therefore no sign that it's stable. Only bare C atoms and chains become graphite, so any other fragments can jam the face, and delay that by over 100 K.", "RPBE": 848.0}, {"member": "Ni(CH2CHCH2)Cp", "note": "None up to 923 K in RPBE. With shared crowding, 698 K. The cycles already deposit from 598 K in rev-vdW-DF2 (solid C), 523 K in r²SCAN+rVV10 (solid C) and 623 K in optB88-vdW (solid C), and only the favouring of that solid keeps this from counting. How much of it would form wasn't calculated. At 375 °C rev-vdW-DF2 favours solid C after Ni(CH2CHCH2)Cp, by 0.99 eV an atom. The model keeps such atoms on top, for another dose to remove, so a real film may be less pure, or that solid. With no Hubbard U, rev-vdW-DF2 forms NiO from its elements with a static energy of -1.50 eV, 40% less in size than r²SCAN+rVV10's -2.51, so it may miss an oxide. The precursor's carbon has no sink in the model's main runs, so any that stays shuts the face, and limits the growth by assumption. A lack of deposition by the precursor alone, or a window's upper end, is therefore no sign that it's stable. In the other limit, if its carbon can also become graphite with no barrier, which may be too easy, the precursor alone first goes on depositing at 300 °C in rev-vdW-DF2. Only bare C atoms and chains become graphite, so any other fragments can jam the face, and delay that by over 100 K.", "rev-vdW-DF2": 623.0, "r²SCAN+rVV10": 723.0, "optB88-vdW": 648.0}, {"member": "Ni(CO)4", "note": "None up to 923 K in r²SCAN+rVV10. Perhaps lower in RPBE. The cycles already deposit from 348 K in r²SCAN+rVV10 (solid C), and only the favouring of that solid keeps this from counting. How much of it would form wasn't calculated. With no Hubbard U, rev-vdW-DF2 forms NiO from its elements with a static energy of -1.50 eV, 40% less in size than r²SCAN+rVV10's -2.51, so it may miss an oxide. The precursor's carbon has no sink in the model's main runs, so any that stays shuts the face, and limits the growth by assumption. A lack of deposition by the precursor alone, or a window's upper end, is therefore no sign that it's stable. In the other limit, if its carbon can also become graphite with no barrier, which may be too easy, the precursor alone first goes on depositing at 75 °C in rev-vdW-DF2. Only bare C atoms and chains become graphite, so any other fragments can jam the face, and delay that by over 100 K.", "rev-vdW-DF2": 348.0, "optB88-vdW": 348.0, "RPBE": 323.0}, {"member": "Ni(EtCp)2", "note": "None up to 923 K in RPBE. With shared crowding, 748 K. The cycles already deposit from 648 K in rev-vdW-DF2 (solid C), 698 K in r²SCAN+rVV10 (solid C) and 673 K in optB88-vdW (solid C), and only the favouring of that solid keeps this from counting. How much of it would form wasn't calculated. With no Hubbard U, rev-vdW-DF2 forms NiO from its elements with a static energy of -1.50 eV, 40% less in size than r²SCAN+rVV10's -2.51, so it may miss an oxide. The precursor's carbon has no sink in the model's main runs, so any that stays shuts the face, and limits the growth by assumption. A lack of deposition by the precursor alone, or a window's upper end, is therefore no sign that it's stable. In the other limit, if its carbon can also become graphite with no barrier, which may be too easy, the precursor alone first goes on depositing at 350 °C in rev-vdW-DF2. Only bare C atoms and chains become graphite, so any other fragments can jam the face, and delay that by over 100 K.", "rev-vdW-DF2": 698.0, "r²SCAN+rVV10": 748.0, "optB88-vdW": 723.0}, {"member": "Ni(Me-amd)2", "note": "None up to 923 K in RPBE. With shared crowding, 623 K. The cycles already deposit from 573 K in rev-vdW-DF2 (solid C), 573 K in r²SCAN+rVV10 (solid C) and 573 K in optB88-vdW (solid C), and only the favouring of that solid keeps this from counting. How much of it would form wasn't calculated. At 400 °C rev-vdW-DF2 favours solid C after Ni(Me-amd)2, by 1.02 eV an atom. The model keeps such atoms on top, for another dose to remove, so a real film may be less pure, or that solid. With no Hubbard U, rev-vdW-DF2 forms NiO from its elements with a static energy of -1.50 eV, 40% less in size than r²SCAN+rVV10's -2.51, so it may miss an oxide. The precursor's carbon has no sink in the model's main runs, so any that stays shuts the face, and limits the growth by assumption. A lack of deposition by the precursor alone, or a window's upper end, is therefore no sign that it's stable. In the other limit, if its carbon can also become graphite with no barrier, which may be too easy, the precursor alone first goes on depositing at 300 °C in rev-vdW-DF2. Only bare C atoms and chains become graphite, so any other fragments can jam the face, and delay that by over 100 K.", "rev-vdW-DF2": 648.0, "r²SCAN+rVV10": 723.0, "optB88-vdW": 648.0}, {"member": "Ni(acac)2", "note": "None up to 923 K in RPBE. With shared crowding, 623 K. The cycles already deposit from 548 K in rev-vdW-DF2 (solid C), 498 K in r²SCAN+rVV10 (solid C) and 523 K in optB88-vdW (solid C), and only the favouring of that solid keeps this from counting. How much of it would form wasn't calculated. At 375 °C rev-vdW-DF2 favours solid C after Ni(acac)2, by 0.96 eV an atom. The model keeps such atoms on top, for another dose to remove, so a real film may be less pure, or that solid. With no Hubbard U, rev-vdW-DF2 forms NiO from its elements with a static energy of -1.50 eV, 40% less in size than r²SCAN+rVV10's -2.51, so it may miss an oxide. The precursor's carbon has no sink in the model's main runs, so any that stays shuts the face, and limits the growth by assumption. A lack of deposition by the precursor alone, or a window's upper end, is therefore no sign that it's stable. In the other limit, if its carbon can also become graphite with no barrier, which may be too easy, the precursor alone first goes on depositing at 225 °C in rev-vdW-DF2. Only bare C atoms and chains become graphite, so any other fragments can jam the face, and delay that by over 100 K.", "rev-vdW-DF2": 598.0, "r²SCAN+rVV10": 723.0, "optB88-vdW": 573.0}, {"member": "Ni(dmap)2", "note": "None up to 923 K in RPBE. With shared crowding, none. The cycles already deposit from 548 K in rev-vdW-DF2 (solid C), 473 K in r²SCAN+rVV10 (solid C) and 548 K in optB88-vdW (solid C), and only the favouring of that solid keeps this from counting. How much of it would form wasn't calculated. At 325 °C rev-vdW-DF2 favours solid C after Ni(dmap)2, by 0.97 eV an atom. The model keeps such atoms on top, for another dose to remove, so a real film may be less pure, or that solid. With no Hubbard U, rev-vdW-DF2 forms NiO from its elements with a static energy of -1.50 eV, 40% less in size than r²SCAN+rVV10's -2.51, so it may miss an oxide. The precursor's carbon has no sink in the model's main runs, so any that stays shuts the face, and limits the growth by assumption. A lack of deposition by the precursor alone, or a window's upper end, is therefore no sign that it's stable. Only bare C atoms and chains become graphite, so any other fragments can jam the face, and delay that by over 100 K.", "rev-vdW-DF2": 598.0, "r²SCAN+rVV10": 723.0, "optB88-vdW": 573.0}, {"member": "Ni(iPr-dad)2", "note": "None up to 923 K in RPBE. With shared crowding, 648 K. The cycles already deposit from 573 K in rev-vdW-DF2 (solid C) and 598 K in r²SCAN+rVV10 (solid C), and only the favouring of that solid keeps this from counting. How much of it would form wasn't calculated. At 375 °C rev-vdW-DF2 favours solid C after Ni(iPr-dad)2, by 0.89 eV an atom. The model keeps such atoms on top, for another dose to remove, so a real film may be less pure, or that solid. With no Hubbard U, rev-vdW-DF2 forms NiO from its elements with a static energy of -1.50 eV, 40% less in size than r²SCAN+rVV10's -2.51, so it may miss an oxide. The precursor's carbon has no sink in the model's main runs, so any that stays shuts the face, and limits the growth by assumption. A lack of deposition by the precursor alone, or a window's upper end, is therefore no sign that it's stable. In the other limit, if its carbon can also become graphite with no barrier, which may be too easy, the precursor alone first goes on depositing at 200 °C in rev-vdW-DF2. Only bare C atoms and chains become graphite, so any other fragments can jam the face, and delay that by over 100 K. At 325 °C in optB88-vdW the cycles don't settle, but swing, and their mean is given. Such swings need the model's uniform layer, and may not be real.", "rev-vdW-DF2": 598.0, "r²SCAN+rVV10": 723.0, "optB88-vdW": 598.0}, {"member": "Ni(tmeda)Cl2", "note": "None up to 923 K in RPBE. With shared crowding, 548 K. The cycles already deposit from 598 K in RPBE (solid C), and only the favouring of that solid keeps this from counting. How much of it would form wasn't calculated. With no Hubbard U, rev-vdW-DF2 forms NiO from its elements with a static energy of -1.50 eV, 40% less in size than r²SCAN+rVV10's -2.51, so it may miss an oxide. The precursor's carbon has no sink in the model's main runs, so any that stays shuts the face, and limits the growth by assumption. A lack of deposition by the precursor alone, or a window's upper end, is therefore no sign that it's stable. In the other limit, if its carbon can also become graphite with no barrier, which may be too easy, the precursor alone first goes on depositing at 500 °C in rev-vdW-DF2. Only bare C atoms and chains become graphite, so any other fragments can jam the face, and delay that by over 100 K. Each functional takes free Ni(tmeda)Cl2 at its own lowest spin, with 0 unpaired electrons in rev-vdW-DF2, but 2 in r²SCAN+rVV10 and 2 in RPBE. On the face they all began from rev-vdW-DF2's spin, so one that favours another may bind it too weakly, by up to several tenths of an eV.", "rev-vdW-DF2": 523.0, "r²SCAN+rVV10": 598.0, "optB88-vdW": 498.0}, {"member": "NiCl2", "note": "With shared crowding, 573 K. The cycles already deposit from 573 K in r²SCAN+rVV10 (solid NiCl2), and only the favouring of that solid keeps this from counting. How much of it would form wasn't calculated. At 300 °C rev-vdW-DF2 favours solid NiO after NiCl2, by 0.09 eV an atom. The model keeps such atoms on top, for another dose to remove, so a real film may be less pure, or that solid. For this halide the functionals may err downhill. rev-vdW-DF2's enthalpy of NiCl2(g) → Ni(s) + Cl2(g) at 25 °C is 0.29 eV, 63% under CCSD(T)'s 0.78 (which uses the metal's measured sublimation), and optB88-vdW's is near it. So their growth, above all by the precursor alone, may be false or begin too cold. With no Hubbard U, rev-vdW-DF2 forms NiO from its elements with a static energy of -1.50 eV, 40% less in size than r²SCAN+rVV10's -2.51, so it may miss an oxide. In rev-vdW-DF2 NiCl2's dose is over 10,000 times its vapour pressure at 50 to 275 °C, so it would probably just condense there. The model doesn't let it, so any growth there may be false.", "rev-vdW-DF2": 498.0, "r²SCAN+rVV10": 598.0, "optB88-vdW": 498.0, "RPBE": 548.0}, {"member": "NiCp(NO)", "note": "With shared crowding, 698 K. The cycles already deposit from 623 K in rev-vdW-DF2 (solid C), 423 K in r²SCAN+rVV10 (solid C), 623 K in optB88-vdW (solid C) and 598 K in RPBE (solid C), and only the favouring of that solid keeps this from counting. How much of it would form wasn't calculated. At 400 °C rev-vdW-DF2 favours solid C after NiCp(NO), by 1.20 eV an atom. The model keeps such atoms on top, for another dose to remove, so a real film may be less pure, or that solid. With no Hubbard U, rev-vdW-DF2 forms NiO from its elements with a static energy of -1.50 eV, 40% less in size than r²SCAN+rVV10's -2.51, so it may miss an oxide. The precursor's carbon has no sink in the model's main runs, so any that stays shuts the face, and limits the growth by assumption. A lack of deposition by the precursor alone, or a window's upper end, is therefore no sign that it's stable. In the other limit, if its carbon can also become graphite with no barrier, which may be too easy, the precursor alone first goes on depositing at 300 °C in rev-vdW-DF2. Only bare C atoms and chains become graphite, so any other fragments can jam the face, and delay that by over 100 K.", "rev-vdW-DF2": 648.0, "r²SCAN+rVV10": 723.0, "optB88-vdW": 648.0, "RPBE": 698.0}, {"member": "NiCp2", "note": "None up to 923 K in RPBE. With shared crowding, 698 K. The cycles already deposit from 323 K in rev-vdW-DF2 (solid C), 473 K in r²SCAN+rVV10 (solid C) and 323 K in optB88-vdW (solid C), and only the favouring of that solid keeps this from counting. How much of it would form wasn't calculated. At 375 °C rev-vdW-DF2 favours solid C after NiCp2, by 1.03 eV an atom. The model keeps such atoms on top, for another dose to remove, so a real film may be less pure, or that solid. With no Hubbard U, rev-vdW-DF2 forms NiO from its elements with a static energy of -1.50 eV, 40% less in size than r²SCAN+rVV10's -2.51, so it may miss an oxide. The precursor's carbon has no sink in the model's main runs, so any that stays shuts the face, and limits the growth by assumption. A lack of deposition by the precursor alone, or a window's upper end, is therefore no sign that it's stable. In the other limit, if its carbon can also become graphite with no barrier, which may be too easy, the precursor alone first goes on depositing at 275 °C in rev-vdW-DF2. Only bare C atoms and chains become graphite, so any other fragments can jam the face, and delay that by over 100 K. ", "rev-vdW-DF2": 623.0, "r²SCAN+rVV10": 723.0, "optB88-vdW": 623.0}], "agreement": {"margin": 25.0, "all methods but RPBE": {"on_each_member's_sign": {"agree": 11, "disagree": 0}, "on_each_pair's_order": {"agree": 26, "disagree": 0, "too_close_to_tell": 29}}, "all methods": {"on_each_member's_sign": {"agree": 11, "disagree": 0}, "on_each_pair's_order": {"agree": 26, "disagree": 0, "too_close_to_tell": 29}}, "optB88-vdW against rev-vdW-DF2": {"on_each_member's_sign": {"agree": 11, "disagree": 0}, "on_each_pair's_order": {"agree": 39, "disagree": 0, "too_close_to_tell": 16}, "mean_difference": -2.27, "mean_absolute_difference_as_percent_of_the_mean_size": 2.0, "mean_absolute_difference_in_changes_between_members_as_percent_of_their_mean_size": 18.8}, "r²SCAN+rVV10 against rev-vdW-DF2": {"on_each_member's_sign": {"agree": 10, "disagree": 0}, "on_each_pair's_order": {"agree": 16, "disagree": 0, "too_close_to_tell": 29}, "mean_difference": 95.0, "mean_absolute_difference_as_percent_of_the_mean_size": 15.7, "mean_absolute_difference_in_changes_between_members_as_percent_of_their_mean_size": 44.6}, "RPBE against rev-vdW-DF2": {"on_each_member's_sign": {"agree": 3, "disagree": 0}, "on_each_pair's_order": {"agree": 3, "disagree": 0}, "mean_difference": 25.0, "mean_absolute_difference_as_percent_of_the_mean_size": 8.4, "mean_absolute_difference_in_changes_between_members_as_percent_of_their_mean_size": 25.0}}}, {"quantity": "the lowest temperature at which the precursor by itself goes on depositing its metal, or a carbide, nitride, oxide or phosphide of it, in K", "methods_and_checks": ["Our own mean-field simulations of thermal ALD on one face of the film, every 25 °C from 50 to 650 °C, with rate constants from plane-wave DFT: rev-vdW-DF2's structures and vibrations, and each functional's single points. Doses are 10 Pa of the precursor for 2 s and 100 Pa of each co-reactant for 10 s. optB88-vdW is close kin to rev-vdW-DF2, and RPBE has no dispersion, which can give a molecule a false barrier to landing. The model has only the film's own surface and buries free carbon only where a quantity says so, so it can miss the decomposition that ends a real window. It assumes that by-products never return, so that an uphill cycle can run, that a dose of Si or B limits itself, and that just one layer of a compound film can react in a cycle, and mixes freely. It also assumes that H and a co-reactant's own species don't crowd the precursor's, though in DFT's layers they do. Many windows rest on that, so a note gives rev-vdW-DF2's value with shared crowding where it differs. Each cycle has its own list of steps, whose choice can change a carbon-bearing precursor's growth hundreds of times, and decide whether there is any. A full layer can jam, since a step's products need their whole size in it, which can give a false lack of growth. Growth can be very sensitive to those sizes: making one residue 7% smaller cut one cycle's a hundredfold, and giving fragments that differ only in H their own sizes, in place of one, moved some onsets by over 200 K, in several functionals alike. Growth counts as the film's where it's near its composition, the precursor doesn't go on depositing with its residues, and no one foreign solid stays favoured, with over one atom a nm² of its foreign elements on the face, through all the doses (in unlimited growth, the precursor's) of the last cycle, or of most of the last ones where they swing. One usually is after some dose, so a real film may be impure. Growth doesn't count as self-limited where a longer dose of the precursor, or of a co-reactant with Al or Zn, was found to raise the deposit steeply, to several layers. All four functionals put every checked deposition from a halide, a carbonyl or RuO4 too far uphill, by about half of its enthalpy's mean size, so a lack of growth, or etching, may be false even where they agree. This model missed our pass mark against published processes (70% of each outcome right, and temperatures within 50 K, better than guessing their median and 75% in order). So did an earlier version, whose cases guided its changes. It ran at its own doses, on flat faces, and is fitted to no case, but wasn't built blind to any. Growth counted, self-limited or not, at any temperature that the paper tried, unless one foreign solid stayed favoured. The figures are rev-vdW-DF2's. Its new cases are too few for a pass. Of 6 processes that grew the metal, it grew it in 3, but all of those are just old cases with one more dose. In 6 that grew an oxide or a nitride, it grew no metal, but nothing else either. For 7 precursors, its temperatures of decomposition were a mean 219 K from the published ones (42% of the absolute temperature; +162 K with its sign), or 120 K (23%; +40 K) if their carbon can become graphite, against 85 K for guessing their median. Many of the published ones are only upper bounds, and one is disputed. On the old cases, which are no test of the changes, it grew the metal in 19 of the 24 that did (RPBE in 4, and rev-vdW-DF2 in 2 if every adsorbate crowds every other), and wrongly in 3 of the 11 that didn't. It was off by 78 K (16%; +58 K) in 18 lowest reported temperatures of growth, against 47 K for guessing, and by 267 K (50%; +255 K) in 8 of decomposition, or 126 K (24%; +37 K) with graphite, against 86 K. Temperatures outside 50 to 650 °C count as those ends, and without graphite 9 of the 15 precursors didn't decompose below 650 °C. Most of the processes that grew the metal burn the ligands of Ru, Rh or Ir, and none confirms the model's growth from a chloride, or of a silicide or an aluminide. The model also missed our pass mark on published processes for Co, Cu, Ni, Pt, W and four nitrides, with no silicide or aluminide among them. They were listed beforehand, but the model was then changed after runs on closely related cycles, and a few weren't calculated. In rev-vdW-DF2 it grew the metal in 13 of 15 that did (7 if every adsorbate crowds every other, and 4 in RPBE), though two of those were only a Cu precursor's own decomposition. The count stayed at 13 until more of nitrogen's steps were added, which made it 14, but that came after these results had been seen, so the gain is no test. It grew the metal in just 2 of 12 more that had been set aside as poorer tests. It grew a conducting nitride in 2 of 10 that did, and only from 450 °C. Of 28 that gave an oxide, another nitride or nothing, it wrongly grew the conductor in 11 (4 with that crowding), and nothing in 14. With O₂ or O₃ as the only co-reactant, all 12 processes of Co, Cu, Ni and W really gave oxides, but it gave the metal in 7. It was off by a mean 122 K (23% of the absolute temperature; +89 K with its sign) in 11 lowest reported temperatures of growth, most of all on the nitrides, against 79 K for guessing their median. In 11 temperatures of decomposition, many only bounds and none on Cu or Ni, it was off by 264 K (51%; +264 K), or 135 K (26%; +84 K) with graphite, against 66 K. Those figures count as 650 °C the 2 that didn't grow below that, and the 7 that didn't decompose (1 with graphite)."], "members": [{"member": "Ni(CH2CHCH2)2", "note": "No temperature can be given in RPBE. With shared crowding, 473 K. The precursor's carbon has no sink in the model's main runs, so any that stays shuts the face, and limits the growth by assumption. A lack of deposition by the precursor alone, or a window's upper end, is therefore no sign that it's stable. Only bare C atoms and chains become graphite, so any other fragments can jam the face, and delay that by over 100 K.", "rev-vdW-DF2": 498.0, "r²SCAN+rVV10": 573.0, "optB88-vdW": 473.0}, {"member": "Ni(CH2CHCH2)Cp", "note": "No temperature can be given in RPBE. With shared crowding, 798 K. The precursor's carbon has no sink in the model's main runs, so any that stays shuts the face, and limits the growth by assumption. A lack of deposition by the precursor alone, or a window's upper end, is therefore no sign that it's stable. In the other limit, if its carbon can also become graphite with no barrier, which may be too easy, the precursor alone first goes on depositing at 300 °C in rev-vdW-DF2. Only bare C atoms and chains become graphite, so any other fragments can jam the face, and delay that by over 100 K.", "rev-vdW-DF2": 823.0, "r²SCAN+rVV10": 873.0, "optB88-vdW": 798.0}, {"member": "Ni(CO)4", "note": "Perhaps lower in RPBE. With no Hubbard U, rev-vdW-DF2 forms NiO from its elements with a static energy of -1.50 eV, 40% less in size than r²SCAN+rVV10's -2.51, so it may miss an oxide. The precursor's carbon has no sink in the model's main runs, so any that stays shuts the face, and limits the growth by assumption. A lack of deposition by the precursor alone, or a window's upper end, is therefore no sign that it's stable. In the other limit, if its carbon can also become graphite with no barrier, which may be too easy, the precursor alone first goes on depositing at 75 °C in rev-vdW-DF2. Only bare C atoms and chains become graphite, so any other fragments can jam the face, and delay that by over 100 K.", "rev-vdW-DF2": 348.0, "r²SCAN+rVV10": 348.0, "optB88-vdW": 348.0, "RPBE": 323.0}, {"member": "Ni(EtCp)2", "note": "No temperature can be given in rev-vdW-DF2, r²SCAN+rVV10, optB88-vdW and RPBE. The precursor's carbon has no sink in the model's main runs, so any that stays shuts the face, and limits the growth by assumption. A lack of deposition by the precursor alone, or a window's upper end, is therefore no sign that it's stable. In the other limit, if its carbon can also become graphite with no barrier, which may be too easy, the precursor alone first goes on depositing at 350 °C in rev-vdW-DF2. Only bare C atoms and chains become graphite, so any other fragments can jam the face, and delay that by over 100 K."}, {"member": "Ni(Me-amd)2", "note": "No temperature can be given in rev-vdW-DF2, r²SCAN+rVV10, optB88-vdW and RPBE. The precursor's carbon has no sink in the model's main runs, so any that stays shuts the face, and limits the growth by assumption. A lack of deposition by the precursor alone, or a window's upper end, is therefore no sign that it's stable. In the other limit, if its carbon can also become graphite with no barrier, which may be too easy, the precursor alone first goes on depositing at 300 °C in rev-vdW-DF2. Only bare C atoms and chains become graphite, so any other fragments can jam the face, and delay that by over 100 K."}, {"member": "Ni(acac)2", "note": "No temperature can be given in rev-vdW-DF2, r²SCAN+rVV10, optB88-vdW and RPBE. With no Hubbard U, rev-vdW-DF2 forms NiO from its elements with a static energy of -1.50 eV, 40% less in size than r²SCAN+rVV10's -2.51, so it may miss an oxide. The precursor's carbon has no sink in the model's main runs, so any that stays shuts the face, and limits the growth by assumption. A lack of deposition by the precursor alone, or a window's upper end, is therefore no sign that it's stable. In the other limit, if its carbon can also become graphite with no barrier, which may be too easy, the precursor alone first goes on depositing at 225 °C in rev-vdW-DF2. Only bare C atoms and chains become graphite, so any other fragments can jam the face, and delay that by over 100 K."}, {"member": "Ni(dmap)2", "note": "No temperature can be given in r²SCAN+rVV10 and RPBE. With shared crowding, 473 K. With no Hubbard U, rev-vdW-DF2 forms NiO from its elements with a static energy of -1.50 eV, 40% less in size than r²SCAN+rVV10's -2.51, so it may miss an oxide. The precursor's carbon has no sink in the model's main runs, so any that stays shuts the face, and limits the growth by assumption. A lack of deposition by the precursor alone, or a window's upper end, is therefore no sign that it's stable. Only bare C atoms and chains become graphite, so any other fragments can jam the face, and delay that by over 100 K.", "rev-vdW-DF2": 448.0, "optB88-vdW": 448.0}, {"member": "Ni(iPr-dad)2", "note": "No temperature can be given in rev-vdW-DF2, r²SCAN+rVV10, optB88-vdW and RPBE. The precursor's carbon has no sink in the model's main runs, so any that stays shuts the face, and limits the growth by assumption. A lack of deposition by the precursor alone, or a window's upper end, is therefore no sign that it's stable. In the other limit, if its carbon can also become graphite with no barrier, which may be too easy, the precursor alone first goes on depositing at 200 °C in rev-vdW-DF2. Only bare C atoms and chains become graphite, so any other fragments can jam the face, and delay that by over 100 K."}, {"member": "Ni(tmeda)Cl2", "note": "No temperature can be given in r²SCAN+rVV10. With shared crowding, 798 K. The precursor's carbon has no sink in the model's main runs, so any that stays shuts the face, and limits the growth by assumption. A lack of deposition by the precursor alone, or a window's upper end, is therefore no sign that it's stable. In the other limit, if its carbon can also become graphite with no barrier, which may be too easy, the precursor alone first goes on depositing at 500 °C in rev-vdW-DF2. Only bare C atoms and chains become graphite, so any other fragments can jam the face, and delay that by over 100 K. Each functional takes free Ni(tmeda)Cl2 at its own lowest spin, with 0 unpaired electrons in rev-vdW-DF2, but 2 in r²SCAN+rVV10 and 2 in RPBE. On the face they all began from rev-vdW-DF2's spin, so one that favours another may bind it too weakly, by up to several tenths of an eV.", "rev-vdW-DF2": 773.0, "optB88-vdW": 823.0, "RPBE": 623.0}, {"member": "NiCl2", "note": "For this halide the functionals may err downhill. rev-vdW-DF2's enthalpy of NiCl2(g) → Ni(s) + Cl2(g) at 25 °C is 0.29 eV, 63% under CCSD(T)'s 0.78 (which uses the metal's measured sublimation), and optB88-vdW's is near it. So their growth, above all by the precursor alone, may be false or begin too cold. In rev-vdW-DF2 NiCl2's dose is over 10,000 times its vapour pressure at 50 to 275 °C, so it would probably just condense there. The model doesn't let it, so any growth there may be false.", "rev-vdW-DF2": 598.0, "r²SCAN+rVV10": 923.0, "optB88-vdW": 623.0, "RPBE": 923.0}, {"member": "NiCp(NO)", "note": "With shared crowding, 823 K. With no Hubbard U, rev-vdW-DF2 forms NiO from its elements with a static energy of -1.50 eV, 40% less in size than r²SCAN+rVV10's -2.51, so it may miss an oxide. The precursor's carbon has no sink in the model's main runs, so any that stays shuts the face, and limits the growth by assumption. A lack of deposition by the precursor alone, or a window's upper end, is therefore no sign that it's stable. In the other limit, if its carbon can also become graphite with no barrier, which may be too easy, the precursor alone first goes on depositing at 300 °C in rev-vdW-DF2. Only bare C atoms and chains become graphite, so any other fragments can jam the face, and delay that by over 100 K.", "rev-vdW-DF2": 798.0, "r²SCAN+rVV10": 773.0, "optB88-vdW": 798.0, "RPBE": 673.0}, {"member": "NiCp2", "note": "No temperature can be given in rev-vdW-DF2, r²SCAN+rVV10, optB88-vdW and RPBE. The precursor's carbon has no sink in the model's main runs, so any that stays shuts the face, and limits the growth by assumption. A lack of deposition by the precursor alone, or a window's upper end, is therefore no sign that it's stable. In the other limit, if its carbon can also become graphite with no barrier, which may be too easy, the precursor alone first goes on depositing at 275 °C in rev-vdW-DF2. Only bare C atoms and chains become graphite, so any other fragments can jam the face, and delay that by over 100 K."}], "agreement": {"margin": 25.0, "all methods but RPBE": {"on_each_member's_sign": {"agree": 7, "disagree": 0}, "on_each_pair's_order": {"agree": 15, "disagree": 2, "too_close_to_tell": 4}}, "all methods": {"on_each_member's_sign": {"agree": 7, "disagree": 0}, "on_each_pair's_order": {"agree": 14, "disagree": 3, "too_close_to_tell": 4}}, "optB88-vdW against rev-vdW-DF2": {"on_each_member's_sign": {"agree": 7, "disagree": 0}, "on_each_pair's_order": {"agree": 17, "disagree": 0, "too_close_to_tell": 4}, "mean_difference": 3.57, "mean_absolute_difference_as_percent_of_the_mean_size": 2.9, "mean_absolute_difference_in_changes_between_members_as_percent_of_their_mean_size": 13.5}, "r²SCAN+rVV10 against rev-vdW-DF2": {"on_each_member's_sign": {"agree": 5, "disagree": 0}, "on_each_pair's_order": {"agree": 7, "disagree": 2, "too_close_to_tell": 1}, "mean_difference": 85.0, "mean_absolute_difference_as_percent_of_the_mean_size": 15.5, "mean_absolute_difference_in_changes_between_members_as_percent_of_their_mean_size": 62.0}, "RPBE against rev-vdW-DF2": {"on_each_member's_sign": {"agree": 4, "disagree": 0}, "on_each_pair's_order": {"agree": 3, "disagree": 2, "too_close_to_tell": 1}, "mean_difference": 6.25, "mean_absolute_difference_as_percent_of_the_mean_size": 24.8, "mean_absolute_difference_in_changes_between_members_as_percent_of_their_mean_size": 100.0}}}, {"quantity": "the lowest temperature at which one dose of the precursor by itself leaves a C atom a nm² in broken ligands, in K", "methods_and_checks": ["Our own mean-field simulations of thermal ALD on one face of the film, every 25 °C from 50 to 650 °C, with rate constants from plane-wave DFT: rev-vdW-DF2's structures and vibrations, and each functional's single points. Doses are 10 Pa of the precursor for 2 s and 100 Pa of each co-reactant for 10 s. optB88-vdW is close kin to rev-vdW-DF2, and RPBE has no dispersion, which can give a molecule a false barrier to landing. The model has only the film's own surface and buries free carbon only where a quantity says so, so it can miss the decomposition that ends a real window. It assumes that by-products never return, so that an uphill cycle can run, that a dose of Si or B limits itself, and that just one layer of a compound film can react in a cycle, and mixes freely. It also assumes that H and a co-reactant's own species don't crowd the precursor's, though in DFT's layers they do. Many windows rest on that, so a note gives rev-vdW-DF2's value with shared crowding where it differs. Each cycle has its own list of steps, whose choice can change a carbon-bearing precursor's growth hundreds of times, and decide whether there is any. A full layer can jam, since a step's products need their whole size in it, which can give a false lack of growth. Growth can be very sensitive to those sizes: making one residue 7% smaller cut one cycle's a hundredfold, and giving fragments that differ only in H their own sizes, in place of one, moved some onsets by over 200 K, in several functionals alike. Growth counts as the film's where it's near its composition, the precursor doesn't go on depositing with its residues, and no one foreign solid stays favoured, with over one atom a nm² of its foreign elements on the face, through all the doses (in unlimited growth, the precursor's) of the last cycle, or of most of the last ones where they swing. One usually is after some dose, so a real film may be impure. Growth doesn't count as self-limited where a longer dose of the precursor, or of a co-reactant with Al or Zn, was found to raise the deposit steeply, to several layers. All four functionals put every checked deposition from a halide, a carbonyl or RuO4 too far uphill, by about half of its enthalpy's mean size, so a lack of growth, or etching, may be false even where they agree. This model missed our pass mark against published processes (70% of each outcome right, and temperatures within 50 K, better than guessing their median and 75% in order). So did an earlier version, whose cases guided its changes. It ran at its own doses, on flat faces, and is fitted to no case, but wasn't built blind to any. Growth counted, self-limited or not, at any temperature that the paper tried, unless one foreign solid stayed favoured. The figures are rev-vdW-DF2's. Its new cases are too few for a pass. Of 6 processes that grew the metal, it grew it in 3, but all of those are just old cases with one more dose. In 6 that grew an oxide or a nitride, it grew no metal, but nothing else either. For 7 precursors, its temperatures of decomposition were a mean 219 K from the published ones (42% of the absolute temperature; +162 K with its sign), or 120 K (23%; +40 K) if their carbon can become graphite, against 85 K for guessing their median. Many of the published ones are only upper bounds, and one is disputed. On the old cases, which are no test of the changes, it grew the metal in 19 of the 24 that did (RPBE in 4, and rev-vdW-DF2 in 2 if every adsorbate crowds every other), and wrongly in 3 of the 11 that didn't. It was off by 78 K (16%; +58 K) in 18 lowest reported temperatures of growth, against 47 K for guessing, and by 267 K (50%; +255 K) in 8 of decomposition, or 126 K (24%; +37 K) with graphite, against 86 K. Temperatures outside 50 to 650 °C count as those ends, and without graphite 9 of the 15 precursors didn't decompose below 650 °C. Most of the processes that grew the metal burn the ligands of Ru, Rh or Ir, and none confirms the model's growth from a chloride, or of a silicide or an aluminide. The model also missed our pass mark on published processes for Co, Cu, Ni, Pt, W and four nitrides, with no silicide or aluminide among them. They were listed beforehand, but the model was then changed after runs on closely related cycles, and a few weren't calculated. In rev-vdW-DF2 it grew the metal in 13 of 15 that did (7 if every adsorbate crowds every other, and 4 in RPBE), though two of those were only a Cu precursor's own decomposition. The count stayed at 13 until more of nitrogen's steps were added, which made it 14, but that came after these results had been seen, so the gain is no test. It grew the metal in just 2 of 12 more that had been set aside as poorer tests. It grew a conducting nitride in 2 of 10 that did, and only from 450 °C. Of 28 that gave an oxide, another nitride or nothing, it wrongly grew the conductor in 11 (4 with that crowding), and nothing in 14. With O₂ or O₃ as the only co-reactant, all 12 processes of Co, Cu, Ni and W really gave oxides, but it gave the metal in 7. It was off by a mean 122 K (23% of the absolute temperature; +89 K with its sign) in 11 lowest reported temperatures of growth, most of all on the nitrides, against 79 K for guessing their median. In 11 temperatures of decomposition, many only bounds and none on Cu or Ni, it was off by 264 K (51%; +264 K), or 135 K (26%; +84 K) with graphite, against 66 K. Those figures count as 650 °C the 2 that didn't grow below that, and the 7 that didn't decompose (1 with graphite)."], "members": [{"member": "Ni(CH2CHCH2)2", "note": "Perhaps lower in rev-vdW-DF2, r²SCAN+rVV10 and optB88-vdW. The precursor's carbon has no sink in the model's main runs, so any that stays shuts the face, and limits the growth by assumption. A lack of deposition by the precursor alone, or a window's upper end, is therefore no sign that it's stable. Only bare C atoms and chains become graphite, so any other fragments can jam the face, and delay that by over 100 K.", "rev-vdW-DF2": 323.0, "r²SCAN+rVV10": 323.0, "optB88-vdW": 323.0, "RPBE": 923.0}, {"member": "Ni(CH2CHCH2)Cp", "note": "None up to 923 K in RPBE. Perhaps lower in rev-vdW-DF2, r²SCAN+rVV10 and optB88-vdW. The precursor's carbon has no sink in the model's main runs, so any that stays shuts the face, and limits the growth by assumption. A lack of deposition by the precursor alone, or a window's upper end, is therefore no sign that it's stable. In the other limit, if its carbon can also become graphite with no barrier, which may be too easy, the precursor alone first goes on depositing at 300 °C in rev-vdW-DF2. Only bare C atoms and chains become graphite, so any other fragments can jam the face, and delay that by over 100 K.", "rev-vdW-DF2": 323.0, "r²SCAN+rVV10": 323.0, "optB88-vdW": 323.0}, {"member": "Ni(CO)4", "note": "None up to 923 K in rev-vdW-DF2, r²SCAN+rVV10, optB88-vdW and RPBE. With no Hubbard U, rev-vdW-DF2 forms NiO from its elements with a static energy of -1.50 eV, 40% less in size than r²SCAN+rVV10's -2.51, so it may miss an oxide. The precursor's carbon has no sink in the model's main runs, so any that stays shuts the face, and limits the growth by assumption. A lack of deposition by the precursor alone, or a window's upper end, is therefore no sign that it's stable. In the other limit, if its carbon can also become graphite with no barrier, which may be too easy, the precursor alone first goes on depositing at 75 °C in rev-vdW-DF2. Only bare C atoms and chains become graphite, so any other fragments can jam the face, and delay that by over 100 K."}, {"member": "Ni(EtCp)2", "note": "None up to 923 K in RPBE. Perhaps lower in rev-vdW-DF2, r²SCAN+rVV10 and optB88-vdW. The precursor's carbon has no sink in the model's main runs, so any that stays shuts the face, and limits the growth by assumption. A lack of deposition by the precursor alone, or a window's upper end, is therefore no sign that it's stable. In the other limit, if its carbon can also become graphite with no barrier, which may be too easy, the precursor alone first goes on depositing at 350 °C in rev-vdW-DF2. Only bare C atoms and chains become graphite, so any other fragments can jam the face, and delay that by over 100 K.", "rev-vdW-DF2": 323.0, "r²SCAN+rVV10": 323.0, "optB88-vdW": 323.0}, {"member": "Ni(Me-amd)2", "note": "None up to 923 K in RPBE. Perhaps lower in rev-vdW-DF2, r²SCAN+rVV10 and optB88-vdW. The precursor's carbon has no sink in the model's main runs, so any that stays shuts the face, and limits the growth by assumption. A lack of deposition by the precursor alone, or a window's upper end, is therefore no sign that it's stable. In the other limit, if its carbon can also become graphite with no barrier, which may be too easy, the precursor alone first goes on depositing at 300 °C in rev-vdW-DF2. Only bare C atoms and chains become graphite, so any other fragments can jam the face, and delay that by over 100 K.", "rev-vdW-DF2": 323.0, "r²SCAN+rVV10": 323.0, "optB88-vdW": 323.0}, {"member": "Ni(acac)2", "note": "None up to 923 K in RPBE. Perhaps lower in rev-vdW-DF2, r²SCAN+rVV10 and optB88-vdW. With no Hubbard U, rev-vdW-DF2 forms NiO from its elements with a static energy of -1.50 eV, 40% less in size than r²SCAN+rVV10's -2.51, so it may miss an oxide. The precursor's carbon has no sink in the model's main runs, so any that stays shuts the face, and limits the growth by assumption. A lack of deposition by the precursor alone, or a window's upper end, is therefore no sign that it's stable. In the other limit, if its carbon can also become graphite with no barrier, which may be too easy, the precursor alone first goes on depositing at 225 °C in rev-vdW-DF2. Only bare C atoms and chains become graphite, so any other fragments can jam the face, and delay that by over 100 K.", "rev-vdW-DF2": 323.0, "r²SCAN+rVV10": 323.0, "optB88-vdW": 323.0}, {"member": "Ni(dmap)2", "note": "None up to 923 K in RPBE. Perhaps lower in rev-vdW-DF2, r²SCAN+rVV10 and optB88-vdW. With no Hubbard U, rev-vdW-DF2 forms NiO from its elements with a static energy of -1.50 eV, 40% less in size than r²SCAN+rVV10's -2.51, so it may miss an oxide. The precursor's carbon has no sink in the model's main runs, so any that stays shuts the face, and limits the growth by assumption. A lack of deposition by the precursor alone, or a window's upper end, is therefore no sign that it's stable. Only bare C atoms and chains become graphite, so any other fragments can jam the face, and delay that by over 100 K.", "rev-vdW-DF2": 323.0, "r²SCAN+rVV10": 323.0, "optB88-vdW": 323.0}, {"member": "Ni(iPr-dad)2", "note": "None up to 923 K in RPBE. Perhaps lower in rev-vdW-DF2, r²SCAN+rVV10 and optB88-vdW. The precursor's carbon has no sink in the model's main runs, so any that stays shuts the face, and limits the growth by assumption. A lack of deposition by the precursor alone, or a window's upper end, is therefore no sign that it's stable. In the other limit, if its carbon can also become graphite with no barrier, which may be too easy, the precursor alone first goes on depositing at 200 °C in rev-vdW-DF2. Only bare C atoms and chains become graphite, so any other fragments can jam the face, and delay that by over 100 K.", "rev-vdW-DF2": 323.0, "r²SCAN+rVV10": 323.0, "optB88-vdW": 323.0}, {"member": "Ni(tmeda)Cl2", "note": "With shared crowding, 723 K. The precursor's carbon has no sink in the model's main runs, so any that stays shuts the face, and limits the growth by assumption. A lack of deposition by the precursor alone, or a window's upper end, is therefore no sign that it's stable. In the other limit, if its carbon can also become graphite with no barrier, which may be too easy, the precursor alone first goes on depositing at 500 °C in rev-vdW-DF2. Only bare C atoms and chains become graphite, so any other fragments can jam the face, and delay that by over 100 K. Each functional takes free Ni(tmeda)Cl2 at its own lowest spin, with 0 unpaired electrons in rev-vdW-DF2, but 2 in r²SCAN+rVV10 and 2 in RPBE. On the face they all began from rev-vdW-DF2's spin, so one that favours another may bind it too weakly, by up to several tenths of an eV.", "rev-vdW-DF2": 698.0, "r²SCAN+rVV10": 773.0, "optB88-vdW": 748.0, "RPBE": 423.0}, {"member": "NiCp(NO)", "note": "Perhaps lower in rev-vdW-DF2, r²SCAN+rVV10 and optB88-vdW. With no Hubbard U, rev-vdW-DF2 forms NiO from its elements with a static energy of -1.50 eV, 40% less in size than r²SCAN+rVV10's -2.51, so it may miss an oxide. The precursor's carbon has no sink in the model's main runs, so any that stays shuts the face, and limits the growth by assumption. A lack of deposition by the precursor alone, or a window's upper end, is therefore no sign that it's stable. In the other limit, if its carbon can also become graphite with no barrier, which may be too easy, the precursor alone first goes on depositing at 300 °C in rev-vdW-DF2. Only bare C atoms and chains become graphite, so any other fragments can jam the face, and delay that by over 100 K.", "rev-vdW-DF2": 323.0, "r²SCAN+rVV10": 323.0, "optB88-vdW": 323.0, "RPBE": 448.0}, {"member": "NiCp2", "note": "None up to 923 K in RPBE. Perhaps lower in rev-vdW-DF2, r²SCAN+rVV10 and optB88-vdW. With shared crowding, 348 K. The precursor's carbon has no sink in the model's main runs, so any that stays shuts the face, and limits the growth by assumption. A lack of deposition by the precursor alone, or a window's upper end, is therefore no sign that it's stable. In the other limit, if its carbon can also become graphite with no barrier, which may be too easy, the precursor alone first goes on depositing at 275 °C in rev-vdW-DF2. Only bare C atoms and chains become graphite, so any other fragments can jam the face, and delay that by over 100 K.", "rev-vdW-DF2": 323.0, "r²SCAN+rVV10": 323.0, "optB88-vdW": 323.0}], "agreement": {"margin": 25.0, "all methods but RPBE": {"on_each_member's_sign": {"agree": 10, "disagree": 0}, "on_each_pair's_order": {"agree": 9, "disagree": 0, "too_close_to_tell": 36}}, "all methods": {"on_each_member's_sign": {"agree": 10, "disagree": 0}, "on_each_pair's_order": {"agree": 7, "disagree": 1, "too_close_to_tell": 37}}, "r²SCAN+rVV10 against rev-vdW-DF2": {"on_each_member's_sign": {"agree": 10, "disagree": 0}, "on_each_pair's_order": {"agree": 9, "disagree": 0, "too_close_to_tell": 36}, "mean_difference": 7.5, "mean_absolute_difference_as_percent_of_the_mean_size": 2.1, "mean_absolute_difference_in_changes_between_members_as_percent_of_their_mean_size": 20.0}, "optB88-vdW against rev-vdW-DF2": {"on_each_member's_sign": {"agree": 10, "disagree": 0}, "on_each_pair's_order": {"agree": 9, "disagree": 0, "too_close_to_tell": 36}, "mean_difference": 5.0, "mean_absolute_difference_as_percent_of_the_mean_size": 1.4, "mean_absolute_difference_in_changes_between_members_as_percent_of_their_mean_size": 13.3}, "RPBE against rev-vdW-DF2": {"on_each_member's_sign": {"agree": 3, "disagree": 0}, "on_each_pair's_order": {"agree": 0, "disagree": 1, "too_close_to_tell": 2}, "mean_absolute_difference_as_percent_of_the_mean_size": 74.4, "mean_absolute_difference_in_changes_between_members_as_percent_of_their_mean_size": 233.3}}}, {"quantity": "the lowest temperature at which the precursor by itself goes on depositing if its carbon can also become graphite with no barrier, in K", "methods_and_checks": ["Our own mean-field simulations of thermal ALD on one face of the film, every 25 °C from 50 to 650 °C, with rate constants from plane-wave DFT: rev-vdW-DF2's structures and vibrations, and each functional's single points. Doses are 10 Pa of the precursor for 2 s and 100 Pa of each co-reactant for 10 s. optB88-vdW is close kin to rev-vdW-DF2, and RPBE has no dispersion, which can give a molecule a false barrier to landing. The model has only the film's own surface and buries free carbon only where a quantity says so, so it can miss the decomposition that ends a real window. It assumes that by-products never return, so that an uphill cycle can run, that a dose of Si or B limits itself, and that just one layer of a compound film can react in a cycle, and mixes freely. It also assumes that H and a co-reactant's own species don't crowd the precursor's, though in DFT's layers they do. Many windows rest on that, so a note gives rev-vdW-DF2's value with shared crowding where it differs. Each cycle has its own list of steps, whose choice can change a carbon-bearing precursor's growth hundreds of times, and decide whether there is any. A full layer can jam, since a step's products need their whole size in it, which can give a false lack of growth. Growth can be very sensitive to those sizes: making one residue 7% smaller cut one cycle's a hundredfold, and giving fragments that differ only in H their own sizes, in place of one, moved some onsets by over 200 K, in several functionals alike. Growth counts as the film's where it's near its composition, the precursor doesn't go on depositing with its residues, and no one foreign solid stays favoured, with over one atom a nm² of its foreign elements on the face, through all the doses (in unlimited growth, the precursor's) of the last cycle, or of most of the last ones where they swing. One usually is after some dose, so a real film may be impure. Growth doesn't count as self-limited where a longer dose of the precursor, or of a co-reactant with Al or Zn, was found to raise the deposit steeply, to several layers. All four functionals put every checked deposition from a halide, a carbonyl or RuO4 too far uphill, by about half of its enthalpy's mean size, so a lack of growth, or etching, may be false even where they agree. This model missed our pass mark against published processes (70% of each outcome right, and temperatures within 50 K, better than guessing their median and 75% in order). So did an earlier version, whose cases guided its changes. It ran at its own doses, on flat faces, and is fitted to no case, but wasn't built blind to any. Growth counted, self-limited or not, at any temperature that the paper tried, unless one foreign solid stayed favoured. The figures are rev-vdW-DF2's. Its new cases are too few for a pass. Of 6 processes that grew the metal, it grew it in 3, but all of those are just old cases with one more dose. In 6 that grew an oxide or a nitride, it grew no metal, but nothing else either. For 7 precursors, its temperatures of decomposition were a mean 219 K from the published ones (42% of the absolute temperature; +162 K with its sign), or 120 K (23%; +40 K) if their carbon can become graphite, against 85 K for guessing their median. Many of the published ones are only upper bounds, and one is disputed. On the old cases, which are no test of the changes, it grew the metal in 19 of the 24 that did (RPBE in 4, and rev-vdW-DF2 in 2 if every adsorbate crowds every other), and wrongly in 3 of the 11 that didn't. It was off by 78 K (16%; +58 K) in 18 lowest reported temperatures of growth, against 47 K for guessing, and by 267 K (50%; +255 K) in 8 of decomposition, or 126 K (24%; +37 K) with graphite, against 86 K. Temperatures outside 50 to 650 °C count as those ends, and without graphite 9 of the 15 precursors didn't decompose below 650 °C. Most of the processes that grew the metal burn the ligands of Ru, Rh or Ir, and none confirms the model's growth from a chloride, or of a silicide or an aluminide. The model also missed our pass mark on published processes for Co, Cu, Ni, Pt, W and four nitrides, with no silicide or aluminide among them. They were listed beforehand, but the model was then changed after runs on closely related cycles, and a few weren't calculated. In rev-vdW-DF2 it grew the metal in 13 of 15 that did (7 if every adsorbate crowds every other, and 4 in RPBE), though two of those were only a Cu precursor's own decomposition. The count stayed at 13 until more of nitrogen's steps were added, which made it 14, but that came after these results had been seen, so the gain is no test. It grew the metal in just 2 of 12 more that had been set aside as poorer tests. It grew a conducting nitride in 2 of 10 that did, and only from 450 °C. Of 28 that gave an oxide, another nitride or nothing, it wrongly grew the conductor in 11 (4 with that crowding), and nothing in 14. With O₂ or O₃ as the only co-reactant, all 12 processes of Co, Cu, Ni and W really gave oxides, but it gave the metal in 7. It was off by a mean 122 K (23% of the absolute temperature; +89 K with its sign) in 11 lowest reported temperatures of growth, most of all on the nitrides, against 79 K for guessing their median. In 11 temperatures of decomposition, many only bounds and none on Cu or Ni, it was off by 264 K (51%; +264 K), or 135 K (26%; +84 K) with graphite, against 66 K. Those figures count as 650 °C the 2 that didn't grow below that, and the 7 that didn't decompose (1 with graphite)."], "members": [{"member": "Ni(CH2CHCH2)2", "note": "With shared crowding, 448 K. The precursor's carbon has no sink in the model's main runs, so any that stays shuts the face, and limits the growth by assumption. A lack of deposition by the precursor alone, or a window's upper end, is therefore no sign that it's stable. Only bare C atoms and chains become graphite, so any other fragments can jam the face, and delay that by over 100 K.", "rev-vdW-DF2": 423.0, "r²SCAN+rVV10": 423.0, "optB88-vdW": 423.0, "RPBE": 848.0}, {"member": "Ni(CH2CHCH2)Cp", "note": "No temperature can be given in RPBE. With shared crowding, 598 K. The precursor's carbon has no sink in the model's main runs, so any that stays shuts the face, and limits the growth by assumption. A lack of deposition by the precursor alone, or a window's upper end, is therefore no sign that it's stable. In the other limit, if its carbon can also become graphite with no barrier, which may be too easy, the precursor alone first goes on depositing at 300 °C in rev-vdW-DF2. Only bare C atoms and chains become graphite, so any other fragments can jam the face, and delay that by over 100 K.", "rev-vdW-DF2": 573.0, "r²SCAN+rVV10": 523.0, "optB88-vdW": 573.0}, {"member": "Ni(CO)4", "note": "Perhaps lower in RPBE. With no Hubbard U, rev-vdW-DF2 forms NiO from its elements with a static energy of -1.50 eV, 40% less in size than r²SCAN+rVV10's -2.51, so it may miss an oxide. The precursor's carbon has no sink in the model's main runs, so any that stays shuts the face, and limits the growth by assumption. A lack of deposition by the precursor alone, or a window's upper end, is therefore no sign that it's stable. In the other limit, if its carbon can also become graphite with no barrier, which may be too easy, the precursor alone first goes on depositing at 75 °C in rev-vdW-DF2. Only bare C atoms and chains become graphite, so any other fragments can jam the face, and delay that by over 100 K.", "rev-vdW-DF2": 348.0, "r²SCAN+rVV10": 348.0, "optB88-vdW": 348.0, "RPBE": 323.0}, {"member": "Ni(EtCp)2", "note": "No temperature can be given in RPBE. The precursor's carbon has no sink in the model's main runs, so any that stays shuts the face, and limits the growth by assumption. A lack of deposition by the precursor alone, or a window's upper end, is therefore no sign that it's stable. In the other limit, if its carbon can also become graphite with no barrier, which may be too easy, the precursor alone first goes on depositing at 350 °C in rev-vdW-DF2. Only bare C atoms and chains become graphite, so any other fragments can jam the face, and delay that by over 100 K.", "rev-vdW-DF2": 623.0, "r²SCAN+rVV10": 598.0, "optB88-vdW": 623.0}, {"member": "Ni(Me-amd)2", "note": "No temperature can be given in RPBE. The precursor's carbon has no sink in the model's main runs, so any that stays shuts the face, and limits the growth by assumption. A lack of deposition by the precursor alone, or a window's upper end, is therefore no sign that it's stable. In the other limit, if its carbon can also become graphite with no barrier, which may be too easy, the precursor alone first goes on depositing at 300 °C in rev-vdW-DF2. Only bare C atoms and chains become graphite, so any other fragments can jam the face, and delay that by over 100 K.", "rev-vdW-DF2": 573.0, "r²SCAN+rVV10": 573.0, "optB88-vdW": 573.0}, {"member": "Ni(acac)2", "note": "No temperature can be given in RPBE. With no Hubbard U, rev-vdW-DF2 forms NiO from its elements with a static energy of -1.50 eV, 40% less in size than r²SCAN+rVV10's -2.51, so it may miss an oxide. The precursor's carbon has no sink in the model's main runs, so any that stays shuts the face, and limits the growth by assumption. A lack of deposition by the precursor alone, or a window's upper end, is therefore no sign that it's stable. In the other limit, if its carbon can also become graphite with no barrier, which may be too easy, the precursor alone first goes on depositing at 225 °C in rev-vdW-DF2. Only bare C atoms and chains become graphite, so any other fragments can jam the face, and delay that by over 100 K.", "rev-vdW-DF2": 498.0, "r²SCAN+rVV10": 473.0, "optB88-vdW": 473.0}, {"member": "Ni(dmap)2", "note": "No temperature can be given in RPBE. With shared crowding, 448 K. With no Hubbard U, rev-vdW-DF2 forms NiO from its elements with a static energy of -1.50 eV, 40% less in size than r²SCAN+rVV10's -2.51, so it may miss an oxide. The precursor's carbon has no sink in the model's main runs, so any that stays shuts the face, and limits the growth by assumption. A lack of deposition by the precursor alone, or a window's upper end, is therefore no sign that it's stable. Only bare C atoms and chains become graphite, so any other fragments can jam the face, and delay that by over 100 K.", "rev-vdW-DF2": 423.0, "r²SCAN+rVV10": 448.0, "optB88-vdW": 423.0}, {"member": "Ni(iPr-dad)2", "note": "No temperature can be given in RPBE. With shared crowding, 498 K. The precursor's carbon has no sink in the model's main runs, so any that stays shuts the face, and limits the growth by assumption. A lack of deposition by the precursor alone, or a window's upper end, is therefore no sign that it's stable. In the other limit, if its carbon can also become graphite with no barrier, which may be too easy, the precursor alone first goes on depositing at 200 °C in rev-vdW-DF2. Only bare C atoms and chains become graphite, so any other fragments can jam the face, and delay that by over 100 K.", "rev-vdW-DF2": 473.0, "r²SCAN+rVV10": 498.0, "optB88-vdW": 498.0}, {"member": "Ni(tmeda)Cl2", "note": "With shared crowding, 798 K. The precursor's carbon has no sink in the model's main runs, so any that stays shuts the face, and limits the growth by assumption. A lack of deposition by the precursor alone, or a window's upper end, is therefore no sign that it's stable. In the other limit, if its carbon can also become graphite with no barrier, which may be too easy, the precursor alone first goes on depositing at 500 °C in rev-vdW-DF2. Only bare C atoms and chains become graphite, so any other fragments can jam the face, and delay that by over 100 K. Each functional takes free Ni(tmeda)Cl2 at its own lowest spin, with 0 unpaired electrons in rev-vdW-DF2, but 2 in r²SCAN+rVV10 and 2 in RPBE. On the face they all began from rev-vdW-DF2's spin, so one that favours another may bind it too weakly, by up to several tenths of an eV.", "rev-vdW-DF2": 773.0, "r²SCAN+rVV10": 898.0, "optB88-vdW": 773.0, "RPBE": 598.0}, {"member": "NiCp(NO)", "note": "With shared crowding, 598 K. With no Hubbard U, rev-vdW-DF2 forms NiO from its elements with a static energy of -1.50 eV, 40% less in size than r²SCAN+rVV10's -2.51, so it may miss an oxide. The precursor's carbon has no sink in the model's main runs, so any that stays shuts the face, and limits the growth by assumption. A lack of deposition by the precursor alone, or a window's upper end, is therefore no sign that it's stable. In the other limit, if its carbon can also become graphite with no barrier, which may be too easy, the precursor alone first goes on depositing at 300 °C in rev-vdW-DF2. Only bare C atoms and chains become graphite, so any other fragments can jam the face, and delay that by over 100 K.", "rev-vdW-DF2": 573.0, "r²SCAN+rVV10": 548.0, "optB88-vdW": 598.0, "RPBE": 573.0}, {"member": "NiCp2", "note": "No temperature can be given in RPBE. With shared crowding, 573 K. The precursor's carbon has no sink in the model's main runs, so any that stays shuts the face, and limits the growth by assumption. A lack of deposition by the precursor alone, or a window's upper end, is therefore no sign that it's stable. In the other limit, if its carbon can also become graphite with no barrier, which may be too easy, the precursor alone first goes on depositing at 275 °C in rev-vdW-DF2. Only bare C atoms and chains become graphite, so any other fragments can jam the face, and delay that by over 100 K.", "rev-vdW-DF2": 548.0, "r²SCAN+rVV10": 523.0, "optB88-vdW": 548.0}], "agreement": {"margin": 25.0, "all methods but RPBE": {"on_each_member's_sign": {"agree": 11, "disagree": 0}, "on_each_pair's_order": {"agree": 42, "disagree": 0, "too_close_to_tell": 13}}, "all methods": {"on_each_member's_sign": {"agree": 11, "disagree": 0}, "on_each_pair's_order": {"agree": 39, "disagree": 2, "too_close_to_tell": 14}}, "r²SCAN+rVV10 against rev-vdW-DF2": {"on_each_member's_sign": {"agree": 11, "disagree": 0}, "on_each_pair's_order": {"agree": 43, "disagree": 0, "too_close_to_tell": 12}, "mean_difference": 2.27, "mean_absolute_difference_as_percent_of_the_mean_size": 5.6, "mean_absolute_difference_in_changes_between_members_as_percent_of_their_mean_size": 35.6}, "optB88-vdW against rev-vdW-DF2": {"on_each_member's_sign": {"agree": 11, "disagree": 0}, "on_each_pair's_order": {"agree": 46, "disagree": 0, "too_close_to_tell": 9}, "mean_difference": 2.27, "mean_absolute_difference_as_percent_of_the_mean_size": 1.3, "mean_absolute_difference_in_changes_between_members_as_percent_of_their_mean_size": 9.6}, "RPBE against rev-vdW-DF2": {"on_each_member's_sign": {"agree": 4, "disagree": 0}, "on_each_pair's_order": {"agree": 3, "disagree": 2, "too_close_to_tell": 1}, "mean_difference": 56.2, "mean_absolute_difference_as_percent_of_the_mean_size": 29.5, "mean_absolute_difference_in_changes_between_members_as_percent_of_their_mean_size": 128.1}}}, {"quantity": "the width of the film's window of self-limited growth up to 400 °C, in K (25 for each temperature in it)", "methods_and_checks": ["Our own mean-field simulations of thermal ALD on one face of the film, every 25 °C from 50 to 650 °C, with rate constants from plane-wave DFT: rev-vdW-DF2's structures and vibrations, and each functional's single points. Doses are 10 Pa of the precursor for 2 s and 100 Pa of each co-reactant for 10 s. optB88-vdW is close kin to rev-vdW-DF2, and RPBE has no dispersion, which can give a molecule a false barrier to landing. The model has only the film's own surface and buries free carbon only where a quantity says so, so it can miss the decomposition that ends a real window. It assumes that by-products never return, so that an uphill cycle can run, that a dose of Si or B limits itself, and that just one layer of a compound film can react in a cycle, and mixes freely. It also assumes that H and a co-reactant's own species don't crowd the precursor's, though in DFT's layers they do. Many windows rest on that, so a note gives rev-vdW-DF2's value with shared crowding where it differs. Each cycle has its own list of steps, whose choice can change a carbon-bearing precursor's growth hundreds of times, and decide whether there is any. A full layer can jam, since a step's products need their whole size in it, which can give a false lack of growth. Growth can be very sensitive to those sizes: making one residue 7% smaller cut one cycle's a hundredfold, and giving fragments that differ only in H their own sizes, in place of one, moved some onsets by over 200 K, in several functionals alike. Growth counts as the film's where it's near its composition, the precursor doesn't go on depositing with its residues, and no one foreign solid stays favoured, with over one atom a nm² of its foreign elements on the face, through all the doses (in unlimited growth, the precursor's) of the last cycle, or of most of the last ones where they swing. One usually is after some dose, so a real film may be impure. Growth doesn't count as self-limited where a longer dose of the precursor, or of a co-reactant with Al or Zn, was found to raise the deposit steeply, to several layers. All four functionals put every checked deposition from a halide, a carbonyl or RuO4 too far uphill, by about half of its enthalpy's mean size, so a lack of growth, or etching, may be false even where they agree. This model missed our pass mark against published processes (70% of each outcome right, and temperatures within 50 K, better than guessing their median and 75% in order). So did an earlier version, whose cases guided its changes. It ran at its own doses, on flat faces, and is fitted to no case, but wasn't built blind to any. Growth counted, self-limited or not, at any temperature that the paper tried, unless one foreign solid stayed favoured. The figures are rev-vdW-DF2's. Its new cases are too few for a pass. Of 6 processes that grew the metal, it grew it in 3, but all of those are just old cases with one more dose. In 6 that grew an oxide or a nitride, it grew no metal, but nothing else either. For 7 precursors, its temperatures of decomposition were a mean 219 K from the published ones (42% of the absolute temperature; +162 K with its sign), or 120 K (23%; +40 K) if their carbon can become graphite, against 85 K for guessing their median. Many of the published ones are only upper bounds, and one is disputed. On the old cases, which are no test of the changes, it grew the metal in 19 of the 24 that did (RPBE in 4, and rev-vdW-DF2 in 2 if every adsorbate crowds every other), and wrongly in 3 of the 11 that didn't. It was off by 78 K (16%; +58 K) in 18 lowest reported temperatures of growth, against 47 K for guessing, and by 267 K (50%; +255 K) in 8 of decomposition, or 126 K (24%; +37 K) with graphite, against 86 K. Temperatures outside 50 to 650 °C count as those ends, and without graphite 9 of the 15 precursors didn't decompose below 650 °C. Most of the processes that grew the metal burn the ligands of Ru, Rh or Ir, and none confirms the model's growth from a chloride, or of a silicide or an aluminide. The model also missed our pass mark on published processes for Co, Cu, Ni, Pt, W and four nitrides, with no silicide or aluminide among them. They were listed beforehand, but the model was then changed after runs on closely related cycles, and a few weren't calculated. In rev-vdW-DF2 it grew the metal in 13 of 15 that did (7 if every adsorbate crowds every other, and 4 in RPBE), though two of those were only a Cu precursor's own decomposition. The count stayed at 13 until more of nitrogen's steps were added, which made it 14, but that came after these results had been seen, so the gain is no test. It grew the metal in just 2 of 12 more that had been set aside as poorer tests. It grew a conducting nitride in 2 of 10 that did, and only from 450 °C. Of 28 that gave an oxide, another nitride or nothing, it wrongly grew the conductor in 11 (4 with that crowding), and nothing in 14. With O₂ or O₃ as the only co-reactant, all 12 processes of Co, Cu, Ni and W really gave oxides, but it gave the metal in 7. It was off by a mean 122 K (23% of the absolute temperature; +89 K with its sign) in 11 lowest reported temperatures of growth, most of all on the nitrides, against 79 K for guessing their median. In 11 temperatures of decomposition, many only bounds and none on Cu or Ni, it was off by 264 K (51%; +264 K), or 135 K (26%; +84 K) with graphite, against 66 K. Those figures count as 650 °C the 2 that didn't grow below that, and the 7 that didn't decompose (1 with graphite)."], "members": [{"member": "Ni(CH2CHCH2)2", "note": "With no Hubbard U, rev-vdW-DF2 forms NiO from its elements with a static energy of -1.50 eV, 40% less in size than r²SCAN+rVV10's -2.51, so it may miss an oxide. The precursor's carbon has no sink in the model's main runs, so any that stays shuts the face, and limits the growth by assumption. A lack of deposition by the precursor alone, or a window's upper end, is therefore no sign that it's stable. Only bare C atoms and chains become graphite, so any other fragments can jam the face, and delay that by over 100 K.", "rev-vdW-DF2": 0.0, "r²SCAN+rVV10": 0.0, "optB88-vdW": 0.0, "RPBE": 0.0}, {"member": "Ni(CH2CHCH2)Cp", "note": "With shared crowding, 0 K. The precursor's own deposition leaves 0 K of rev-vdW-DF2's window if its carbon can also become graphite with no barrier. At 375 °C rev-vdW-DF2 favours solid C after Ni(CH2CHCH2)Cp, by 0.99 eV an atom. The model keeps such atoms on top, for another dose to remove, so a real film may be less pure, or that solid. With no Hubbard U, rev-vdW-DF2 forms NiO from its elements with a static energy of -1.50 eV, 40% less in size than r²SCAN+rVV10's -2.51, so it may miss an oxide. The precursor's carbon has no sink in the model's main runs, so any that stays shuts the face, and limits the growth by assumption. A lack of deposition by the precursor alone, or a window's upper end, is therefore no sign that it's stable. In the other limit, if its carbon can also become graphite with no barrier, which may be too easy, the precursor alone first goes on depositing at 300 °C in rev-vdW-DF2. Only bare C atoms and chains become graphite, so any other fragments can jam the face, and delay that by over 100 K.", "rev-vdW-DF2": 75.0, "r²SCAN+rVV10": 0.0, "optB88-vdW": 50.0, "RPBE": 0.0}, {"member": "Ni(CO)4", "note": "With no Hubbard U, rev-vdW-DF2 forms NiO from its elements with a static energy of -1.50 eV, 40% less in size than r²SCAN+rVV10's -2.51, so it may miss an oxide. The precursor's carbon has no sink in the model's main runs, so any that stays shuts the face, and limits the growth by assumption. A lack of deposition by the precursor alone, or a window's upper end, is therefore no sign that it's stable. In the other limit, if its carbon can also become graphite with no barrier, which may be too easy, the precursor alone first goes on depositing at 75 °C in rev-vdW-DF2. Only bare C atoms and chains become graphite, so any other fragments can jam the face, and delay that by over 100 K.", "rev-vdW-DF2": 0.0, "r²SCAN+rVV10": 0.0, "optB88-vdW": 0.0, "RPBE": 0.0}, {"member": "Ni(EtCp)2", "note": "With no Hubbard U, rev-vdW-DF2 forms NiO from its elements with a static energy of -1.50 eV, 40% less in size than r²SCAN+rVV10's -2.51, so it may miss an oxide. The precursor's carbon has no sink in the model's main runs, so any that stays shuts the face, and limits the growth by assumption. A lack of deposition by the precursor alone, or a window's upper end, is therefore no sign that it's stable. In the other limit, if its carbon can also become graphite with no barrier, which may be too easy, the precursor alone first goes on depositing at 350 °C in rev-vdW-DF2. Only bare C atoms and chains become graphite, so any other fragments can jam the face, and delay that by over 100 K.", "rev-vdW-DF2": 0.0, "r²SCAN+rVV10": 0.0, "optB88-vdW": 0.0, "RPBE": 0.0}, {"member": "Ni(Me-amd)2", "note": "With shared crowding, 75 K. The precursor's own deposition leaves 0 K of rev-vdW-DF2's window if its carbon can also become graphite with no barrier. At 400 °C rev-vdW-DF2 favours solid C after Ni(Me-amd)2, by 1.02 eV an atom. The model keeps such atoms on top, for another dose to remove, so a real film may be less pure, or that solid. With no Hubbard U, rev-vdW-DF2 forms NiO from its elements with a static energy of -1.50 eV, 40% less in size than r²SCAN+rVV10's -2.51, so it may miss an oxide. The precursor's carbon has no sink in the model's main runs, so any that stays shuts the face, and limits the growth by assumption. A lack of deposition by the precursor alone, or a window's upper end, is therefore no sign that it's stable. In the other limit, if its carbon can also become graphite with no barrier, which may be too easy, the precursor alone first goes on depositing at 300 °C in rev-vdW-DF2. Only bare C atoms and chains become graphite, so any other fragments can jam the face, and delay that by over 100 K.", "rev-vdW-DF2": 50.0, "r²SCAN+rVV10": 0.0, "optB88-vdW": 50.0, "RPBE": 0.0}, {"member": "Ni(acac)2", "note": "With shared crowding, 75 K. The precursor's own deposition leaves 0 K of rev-vdW-DF2's window if its carbon can also become graphite with no barrier. At 375 °C rev-vdW-DF2 favours solid C after Ni(acac)2, by 0.96 eV an atom. The model keeps such atoms on top, for another dose to remove, so a real film may be less pure, or that solid. With no Hubbard U, rev-vdW-DF2 forms NiO from its elements with a static energy of -1.50 eV, 40% less in size than r²SCAN+rVV10's -2.51, so it may miss an oxide. The precursor's carbon has no sink in the model's main runs, so any that stays shuts the face, and limits the growth by assumption. A lack of deposition by the precursor alone, or a window's upper end, is therefore no sign that it's stable. In the other limit, if its carbon can also become graphite with no barrier, which may be too easy, the precursor alone first goes on depositing at 225 °C in rev-vdW-DF2. Only bare C atoms and chains become graphite, so any other fragments can jam the face, and delay that by over 100 K.", "rev-vdW-DF2": 100.0, "r²SCAN+rVV10": 0.0, "optB88-vdW": 125.0, "RPBE": 0.0}, {"member": "Ni(dmap)2", "note": "With shared crowding, 0 K. At 325 °C rev-vdW-DF2 favours solid C after Ni(dmap)2, by 0.97 eV an atom. The model keeps such atoms on top, for another dose to remove, so a real film may be less pure, or that solid. With no Hubbard U, rev-vdW-DF2 forms NiO from its elements with a static energy of -1.50 eV, 40% less in size than r²SCAN+rVV10's -2.51, so it may miss an oxide. The precursor's carbon has no sink in the model's main runs, so any that stays shuts the face, and limits the growth by assumption. A lack of deposition by the precursor alone, or a window's upper end, is therefore no sign that it's stable. Only bare C atoms and chains become graphite, so any other fragments can jam the face, and delay that by over 100 K.", "rev-vdW-DF2": 25.0, "r²SCAN+rVV10": 0.0, "optB88-vdW": 25.0, "RPBE": 0.0}, {"member": "Ni(iPr-dad)2", "note": "With shared crowding, 50 K. The precursor's own deposition leaves 0 K of rev-vdW-DF2's window if its carbon can also become graphite with no barrier. At 375 °C rev-vdW-DF2 favours solid C after Ni(iPr-dad)2, by 0.89 eV an atom. The model keeps such atoms on top, for another dose to remove, so a real film may be less pure, or that solid. With no Hubbard U, rev-vdW-DF2 forms NiO from its elements with a static energy of -1.50 eV, 40% less in size than r²SCAN+rVV10's -2.51, so it may miss an oxide. The precursor's carbon has no sink in the model's main runs, so any that stays shuts the face, and limits the growth by assumption. A lack of deposition by the precursor alone, or a window's upper end, is therefore no sign that it's stable. In the other limit, if its carbon can also become graphite with no barrier, which may be too easy, the precursor alone first goes on depositing at 200 °C in rev-vdW-DF2. Only bare C atoms and chains become graphite, so any other fragments can jam the face, and delay that by over 100 K. At 325 °C in optB88-vdW the cycles don't settle, but swing, and their mean is given. Such swings need the model's uniform layer, and may not be real.", "rev-vdW-DF2": 100.0, "r²SCAN+rVV10": 0.0, "optB88-vdW": 100.0, "RPBE": 0.0}, {"member": "Ni(tmeda)Cl2", "note": "With no Hubbard U, rev-vdW-DF2 forms NiO from its elements with a static energy of -1.50 eV, 40% less in size than r²SCAN+rVV10's -2.51, so it may miss an oxide. The precursor's carbon has no sink in the model's main runs, so any that stays shuts the face, and limits the growth by assumption. A lack of deposition by the precursor alone, or a window's upper end, is therefore no sign that it's stable. In the other limit, if its carbon can also become graphite with no barrier, which may be too easy, the precursor alone first goes on depositing at 500 °C in rev-vdW-DF2. Only bare C atoms and chains become graphite, so any other fragments can jam the face, and delay that by over 100 K. Each functional takes free Ni(tmeda)Cl2 at its own lowest spin, with 0 unpaired electrons in rev-vdW-DF2, but 2 in r²SCAN+rVV10 and 2 in RPBE. On the face they all began from rev-vdW-DF2's spin, so one that favours another may bind it too weakly, by up to several tenths of an eV.", "rev-vdW-DF2": 175.0, "r²SCAN+rVV10": 100.0, "optB88-vdW": 200.0, "RPBE": 0.0}, {"member": "NiCl2", "note": "With shared crowding, 75 K. At 300 °C rev-vdW-DF2 favours solid NiO after NiCl2, by 0.09 eV an atom. The model keeps such atoms on top, for another dose to remove, so a real film may be less pure, or that solid. For this halide the functionals may err downhill. rev-vdW-DF2's enthalpy of NiCl2(g) → Ni(s) + Cl2(g) at 25 °C is 0.29 eV, 63% under CCSD(T)'s 0.78 (which uses the metal's measured sublimation), and optB88-vdW's is near it. So their growth, above all by the precursor alone, may be false or begin too cold. With no Hubbard U, rev-vdW-DF2 forms NiO from its elements with a static energy of -1.50 eV, 40% less in size than r²SCAN+rVV10's -2.51, so it may miss an oxide. In rev-vdW-DF2 NiCl2's dose is over 10,000 times its vapour pressure at 50 to 275 °C, so it would probably just condense there. The model doesn't let it, so any growth there may be false.", "r²SCAN+rVV10": 100.0}, {"member": "NiCp(NO)", "note": "With shared crowding, 0 K. The precursor's own deposition leaves 0 K of rev-vdW-DF2's window if its carbon can also become graphite with no barrier. At 400 °C rev-vdW-DF2 favours solid C after NiCp(NO), by 1.20 eV an atom. The model keeps such atoms on top, for another dose to remove, so a real film may be less pure, or that solid. With no Hubbard U, rev-vdW-DF2 forms NiO from its elements with a static energy of -1.50 eV, 40% less in size than r²SCAN+rVV10's -2.51, so it may miss an oxide. The precursor's carbon has no sink in the model's main runs, so any that stays shuts the face, and limits the growth by assumption. A lack of deposition by the precursor alone, or a window's upper end, is therefore no sign that it's stable. In the other limit, if its carbon can also become graphite with no barrier, which may be too easy, the precursor alone first goes on depositing at 300 °C in rev-vdW-DF2. Only bare C atoms and chains become graphite, so any other fragments can jam the face, and delay that by over 100 K.", "rev-vdW-DF2": 50.0, "r²SCAN+rVV10": 0.0, "optB88-vdW": 50.0, "RPBE": 0.0}, {"member": "NiCp2", "note": "With shared crowding, 0 K. The precursor's own deposition leaves 0 K of rev-vdW-DF2's window if its carbon can also become graphite with no barrier. At 375 °C rev-vdW-DF2 favours solid C after NiCp2, by 1.03 eV an atom. The model keeps such atoms on top, for another dose to remove, so a real film may be less pure, or that solid. With no Hubbard U, rev-vdW-DF2 forms NiO from its elements with a static energy of -1.50 eV, 40% less in size than r²SCAN+rVV10's -2.51, so it may miss an oxide. The precursor's carbon has no sink in the model's main runs, so any that stays shuts the face, and limits the growth by assumption. A lack of deposition by the precursor alone, or a window's upper end, is therefore no sign that it's stable. In the other limit, if its carbon can also become graphite with no barrier, which may be too easy, the precursor alone first goes on depositing at 275 °C in rev-vdW-DF2. Only bare C atoms and chains become graphite, so any other fragments can jam the face, and delay that by over 100 K. ", "rev-vdW-DF2": 75.0, "r²SCAN+rVV10": 0.0, "optB88-vdW": 75.0, "RPBE": 0.0}]}]}